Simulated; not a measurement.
{"formula": "LaYGa", "space_group": "Pnma", "property": "a calculation that gave no result", "of": {"calculation": "magnetocrystalline anisotropy", "settings": {"functional": "r2SCAN", "self-consistent": false}}, "method": {"name": "magnetocrystalline anisotropy, for the crystal as relaxed in r²SCAN", "program": "dft"}, "notes": ["The remaining notes are on the crystal's structure and ground state.", "r²SCAN can give a metal moments that are too large, or that the real one lacks, and can choose the wrong order."], "structure": {"cell": {"a": 8.292, "b": 4.788, "c": 8.801}, "sites": [["La", "4c", 0.0239, 0.25, 0.1649], ["Y", "4c", 0.1442, 0.25, 0.5755], ["Ga", "4c", 0.2806, 0.25, 0.887]], "relaxed_in": "r²SCAN", "starting_structure": "a guess, made by putting other elements into another crystal's structure, and relaxing or resizing it with learned potentials"}, "ground_state": {"method": "r²SCAN", "program": "dft", "energy_above_hull_meV_per_atom": 2, "magnetic_order": "ferromagnetic"}, "notes_on_the_results": {"notes": ["The anisotropy is not settled, since the spins' response to spin–orbit coupling could not be solved."]}, "run_times": {"this_calculation": ["r²SCAN single point with force-theorem magnetic anisotropy, stopped by an error (12 atoms, 108 k-points, spin-polarised): 64 s on 16 vCPUs (AMD EPYC)."]}}